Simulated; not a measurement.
{"formula": "ScTa3Mn8", "space_group": "Cm", "property": "Bader charges", "method": {"name": "r²SCAN, with Bader's analysis of the density", "program": "our DFT code", "known_error": "In our tests on over 100 crystals, our DFT code's and VASP's mean charges of an element differed by 0.01 e in the median, and by about 0.3 e at most, in perchlorates, where our DFT code's match a calculation with all the electrons."}, "notes": ["Sites are numbered by element in the order of the structure's list, and are given only where an element's atoms differ by 0.05 e or more.", "A Bader charge is not an oxidation state: in a salt it's usually smaller, and in an alloy it also counts how the atoms share the space.", "Our own script averages the atoms' charges, and gives any maximum of the density on a bond between two like atoms of a non-metal or metalloid to those atoms.", "Electrons between the atoms, as in an electride, count as an atom's unless the density has a maximum there.", "The values leave out spin–orbit coupling.", "The remaining notes are on the crystal's structure and ground state.", "r²SCAN can give a metal moments that are too large, or that the real one lacks, and can choose the wrong order.", "r²SCAN's large moments on Mn made several metals' volumes over 5% too large in our tests."], "caution": "The crystal's structure or ground state is in some doubt; see the notes after the results.", "structure": {"cell": {"a": 8.526, "b": 5.071, "c": 8.171, "beta": 90.12}, "sites": [["Sc", "2a", 0, 0, 0], ["Ta", "2a", 0.0036, 0, 0.6233], ["Ta", "2a", 0.3315, 0, 0.499], ["Ta", "2a", 0.3335, 0, 0.1341], ["Mn", "2a", 0.4741, 0, 0.8131], ["Mn", "2a", 0.6629, 0, 0.5688], ["Mn", "2a", 0.6712, 0, 0.0621], ["Mn", "2a", 0.8249, 0, 0.3218], ["Mn", "4b", 0.0682, 0.2469, 0.3165], ["Mn", "4b", 0.2371, 0.2469, 0.8102]], "relaxed_in": "r²SCAN", "starting_structure": "a guess, made by putting other elements into another crystal's structure, and relaxing or resizing it with learned potentials"}, "values": {"mean_charges_e": {"Sc": 1.49, "Ta": 0.5, "Mn": -0.38}, "charges_of_unlike_sites_e": {"Ta1": 0.53, "Ta2": 0.6, "Ta3": 0.38, "Mn1": -0.41, "Mn2": -0.24, "Mn3": -0.41, "Mn4": -0.41, "Mn5": -0.34, "Mn6": -0.42}, "mean_basin_volumes_Å3": {"Sc": 10.5, "Ta": 17.5, "Mn": 14.2}}, "ground_state": {"method": "r²SCAN", "program": "our DFT code", "energy_above_hull_meV_per_atom": 46, "magnetic_order": "ferrimagnetic", "kind_of_order_is_decided_in_this_method": false}, "notes_on_the_results": {"notes": ["The remaining notes are on the crystal's structure and ground state.", "The crystal's relaxation began in space group P3m1 with 12 atoms in the primitive cell, and didn't keep that symmetry.", "Another structure of this formula, one built by analogy with a form of ScNb₃Mn₈, in space group Cm too but with its atoms arranged differently, lies 29 meV per atom below the crystal.", "The magnetic order is undecided, since the runs disagree on how the lowest states rank.", "Against the structure on which the magnetic orders were first compared, the lowest one's relaxation strains the crystal by up to 3.5% and shifts atoms by up to 0.14 Å."]}, "run_times": {"this_property": ["Our DFT code, r²SCAN single point with Bader charges (12 atoms, 500 k-points, spin-polarised): 1.8 min on 16 vCPUs (AMD EPYC)."]}}